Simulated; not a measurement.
{"series": "The cleavage of fcc crystals on (1 1 1), with H between sites, 1 in 1 cell", "what_changes": "the crystal", "about": "These values are gathered from the members' own records, and the series may have further members that aren't given here. A pair of members is compared in the methods that have both. The methods disagree on it if two put it in opposite orders, each by more than any stated margin, and it's otherwise too close to tell if one is within that margin. Signs are counted likewise. A percentage is null where the mean size is within the margin. Agreement between methods doesn't show that they're right.", "quantities": [{"quantity": "the change in the relaxed work of separation, in eV for each guest", "methods_and_checks": ["The work of separation is the energy to part the crystal at a cut, per unit area, and so is the sum of the two new faces' energies. The rigid one moves the two sides apart with no atom relaxed, and the traction is its slope with the opening. The relaxed work's change for each guest is the guest's energy on the new face less that in the crystal, which is the segregation energy in Rice and Wang's theory of embrittlement. A negative one weakens the crystal. The number of guests is fixed, as in a fast fracture, and every cell is neutral. r²SCAN relaxed a member in VASP 6.6.1 (a patched build), and any other functional is a single point on its structures, strained to its own lattice but for HSE06 and r²SCAN+rVV10. On the cases calculated so far, the main method passed its check against published measurements, most of them taken from abstracts or at second hand: against hydrogen's measured heats of adsorption on metals, less those of solution, the sign was right in 16 of 16. The size was off by 27% (0.19 eV) at the median of 16, and typically 1.3 times the measured one, and the order was right in 96% of the pairs whose measurements differ by over 30%."], "agreement": {"margin": 0.03, "all methods": {"on_each_pair's_order": {"agree": 6, "disagree": 0}}, "PBEsol against r2SCAN": {"on_each_pair's_order": {"agree": 6, "disagree": 0}, "mean_difference": 0.055, "mean_absolute_difference_as_percent_of_the_mean_size": 10.7}, "RPBE against r2SCAN": {"on_each_pair's_order": {"agree": 6, "disagree": 0}, "mean_difference": 0.09, "mean_absolute_difference_as_percent_of_the_mean_size": 11.3}, "r2SCAN+rVV10 against r2SCAN": {"on_each_pair's_order": {"agree": 6, "disagree": 0}, "mean_difference": -0.0075, "mean_absolute_difference_as_percent_of_the_mean_size": 1.6}}}, {"quantity": "the change in the peak of the rigid traction, in per cent"}]}